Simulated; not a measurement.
{"series": "Core-level shifts of the host's atoms around a guest on a site of As next to a vacancy of As in zinc-blende AlAs", "what_changes": "the guest and the charge, and with them at times the shape or the kind of site", "about": "These values are gathered from the members' own records, and the series may have further members that aren't given here. A pair of members is compared in the methods that have both. The methods disagree on it if two put it in opposite orders, each by more than any stated margin, and it's otherwise too close to tell if one is within that margin. Signs are counted likewise. A percentage is null where the mean size is within the margin. Agreement between methods doesn't show that they're right.", "quantities": [{"quantity": "the Al 2p shift of the defect's own Al, or else of the one whose bonds it changes most, or if our count of bonds finds none, of the one within 5.5 Å that has the largest initial-state shift, against its own site in the perfect crystal (or, if it's on none, the mean of the sites), in eV", "methods_and_checks": ["Each is a ΔSCF shift in VASP, with a whole core hole, on r²SCAN's structure in a cell of 216 sites, and is positive for a higher binding energy. A small v is a vacancy. This method missed its lab check: r²SCAN's shifts of hosts' atoms were a mean 56% off those measured for the same bonds at surfaces, at interfaces and in films, mostly too large at charged defects and too small at neutral ones, and its shifts of guests were 89% off. That of Si–H in silicon had the wrong sign, and no metal's line was checked. In our tests on a few gas molecules, the frozen core of this PAW file for Al put two Al 2p shifts a mean 0.15 eV (12%) off all-electron ΔSCF's in PySCF. With one k-point, atoms that should be alike beside a deep defect in silicon can differ in their places and shifts, and the most shifted of them is the one given. This host has shown the same error."], "members": [{"member": "C_As–v_As(+2)", "note": "The Al is on or near a site of its own, 1.9 Å from the nearest part of the defect, and has 1 C at 1.95 Å and 2 As at 2.46 Å.", "r²SCAN": 1.06, "HSE06": 1.12, "PBEsol": 1.01}, {"member": "C_As–v_As(0)", "note": "The Al is on or near a site of its own, 1.9 Å from the nearest part of the defect, and has 1 C at 1.95 Å and 2 As at 2.46 Å.", "r²SCAN": 0.48, "HSE06": 0.55, "PBEsol": 0.45}, {"member": "Te_As–v_As(0)", "note": "The Al is on or near a site of its own, 2.0 Å from the nearest part of the defect, and has 2 As at 2.48 to 2.49 Å, 1 Al at 2.72 Å and 1 Te at 3.10 Å. Another Al's initial-state shift in r²SCAN is the other way, -0.18 eV against this one's +0.20.", "r²SCAN": 0.04, "HSE06": 0.15, "PBEsol": 0.1}], "agreement": {"margin": 0.1, "all methods": {"on_each_member's_sign": {"agree": 2, "disagree": 0, "too_close_to_tell": 1}, "on_each_pair's_order": {"agree": 3, "disagree": 0}}, "HSE06 against r²SCAN": {"on_each_member's_sign": {"agree": 2, "disagree": 0, "too_close_to_tell": 1}, "on_each_pair's_order": {"agree": 3, "disagree": 0}, "mean_difference": 0.08, "mean_absolute_difference_as_percent_of_the_mean_size": 15.2, "mean_absolute_difference_in_changes_between_members_as_percent_of_their_mean_size": 4.9}, "PBEsol against r²SCAN": {"on_each_member's_sign": {"agree": 2, "disagree": 0, "too_close_to_tell": 1}, "on_each_pair's_order": {"agree": 3, "disagree": 0}, "mean_difference": -0.00667, "mean_absolute_difference_as_percent_of_the_mean_size": 8.9, "mean_absolute_difference_in_changes_between_members_as_percent_of_their_mean_size": 10.8}}}, {"quantity": "the As 3d shift of any As that is bonded to H, or else of the defect's own As, or else of the one whose bonds it changes most, or if our count of bonds finds none, of the one within 5.5 Å that has the largest initial-state shift, against its own site in the perfect crystal (or, if it's on none, the mean of the sites), in eV", "methods_and_checks": ["Each is a ΔSCF shift in VASP, with a whole core hole, on r²SCAN's structure in a cell of 216 sites, and is positive for a higher binding energy. A small v is a vacancy. This method missed its lab check: r²SCAN's shifts of hosts' atoms were a mean 56% off those measured for the same bonds at surfaces, at interfaces and in films, mostly too large at charged defects and too small at neutral ones, and its shifts of guests were 89% off. That of Si–H in silicon had the wrong sign, and no metal's line was checked. This PAW file for As freezes the shallow 3d shell that holds the hole, which can put its shifts off, above all beside O or F. With one k-point, atoms that should be alike beside a deep defect in silicon can differ in their places and shifts, and the most shifted of them is the one given. This host has shown the same error."], "members": [{"member": "C_As–v_As(+2)", "note": "The As is on or near a site of its own, 4.1 Å from the nearest part of the defect, and has 4 Al at 2.39 to 2.50 Å. It was chosen for its initial-state shift.", "r²SCAN": 0.78, "HSE06": 0.78, "PBEsol": 0.72}, {"member": "C_As–v_As(0)", "note": "The As is on or near a site of its own, 3.9 Å from the nearest part of the defect, and has 4 Al at 2.46 to 2.49 Å. It was chosen for its initial-state shift.", "r²SCAN": 0.13, "HSE06": 0.13, "PBEsol": 0.11}, {"member": "Te_As–v_As(0)", "note": "The As is on or near a site of its own, 4.1 Å from the nearest part of the defect, and has 4 Al at 2.44 to 2.46 Å. It was chosen for its initial-state shift.", "r²SCAN": -0.2, "HSE06": -0.2, "PBEsol": -0.18}], "agreement": {"margin": 0.1, "all methods": {"on_each_member's_sign": {"agree": 3, "disagree": 0}, "on_each_pair's_order": {"agree": 3, "disagree": 0}}, "HSE06 against r²SCAN": {"on_each_member's_sign": {"agree": 3, "disagree": 0}, "on_each_pair's_order": {"agree": 3, "disagree": 0}, "mean_difference": 0.0, "mean_absolute_difference_as_percent_of_the_mean_size": 0.0, "mean_absolute_difference_in_changes_between_members_as_percent_of_their_mean_size": 0.0}, "PBEsol against r²SCAN": {"on_each_member's_sign": {"agree": 3, "disagree": 0}, "on_each_pair's_order": {"agree": 3, "disagree": 0}, "mean_difference": -0.02, "mean_absolute_difference_as_percent_of_the_mean_size": 9.0, "mean_absolute_difference_in_changes_between_members_as_percent_of_their_mean_size": 8.2}}}]}